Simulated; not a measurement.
{"formula": "Y7Pd2Zn", "space_group": "P4/mbm", "property": "a calculation that gave no result", "of": {"calculation": "magnetocrystalline anisotropy", "settings": {"functional": "r2SCAN", "self-consistent": false}}, "method": {"name": "magnetocrystalline anisotropy, for the crystal as relaxed in r²SCAN", "program": "dft"}, "caution": "The crystal's structure or ground state is in some doubt; see the notes after the results.", "structure": {"cell": {"a": 12.046, "c": 3.709}, "sites": [["Y", "2c", 0, 0.5, 0.5], ["Y", "4g", 0.185, 0.685, 0], ["Y", "8j", 0.0554, 0.1992, 0.5], ["Pd", "4g", 0.3694, 0.8694, 0], ["Zn", "2a", 0, 0, 0]], "relaxed_in": "r²SCAN", "starting_structure": "a guess, made by putting other elements into another crystal's structure, and relaxing or resizing it with learned potentials"}, "ground_state": {"method": "r²SCAN", "program": "dft", "energy_above_hull_meV_per_atom": 6, "magnetic_order": "ferromagnetic", "kind_of_order_is_decided_in_this_method": false}, "notes_on_the_results": {"notes": ["The anisotropy is not settled, since the spins' response to spin–orbit coupling could not be solved.", "The remaining notes are on the crystal's structure and ground state.", "The magnetic order is undecided, since the lowest states are too close to rank with confidence. DFT often gives a metal weak moments that the real one lacks, so this one's may not be real."]}, "run_times": {"this_calculation": ["r²SCAN single point with force-theorem magnetic anisotropy, stopped by an error (20 atoms, 90 k-points, spin-polarised): 75 s on 16 vCPUs (AMD EPYC)."]}}